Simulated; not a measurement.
{"series": "Adsorption of TaF5 on monoclinic HfO₂(-111)", "what_changes": "how the surface is ended", "about": "These values are gathered from the members' own records, and the series may have further members that aren't given here. A pair of members is compared in the methods that have both. The methods disagree on it if two put it in opposite orders, each by more than any stated margin, and it's otherwise too close to tell if one is within that margin. Signs are counted likewise. A percentage is null where the mean size is within the margin. Agreement between methods doesn't show that they're right.", "quantities": [{"quantity": "adsorption energy, in eV", "methods_and_checks": ["Plane-wave PAW DFT, with one adsorbate in a periodic slab's cell. A learned potential proposed the poses, r²SCAN+rVV10 relaxed the best, and the other functionals took its lowest structure, which they relaxed again on metals and left as it was elsewhere, so another form may be lower in them. Each value is for the lowest structure found in which the adsorbate stays whole, counted from the clean slab and the free adsorbate, and is negative for binding. A member that reacted in every start, or in effect in its lowest structure, is missing. Reactions weren't searched for and no barrier was calculated, so a member with no remark on a lower product may be only metastable too. Members can also differ in their cell, as each one's coverage shows, and unlike surfaces in their slab's thickness and in how fully they're ended."], "members": [{"member": "bare monoclinic HfO₂(-111)", "note": "0.8 per nm²; Ta bonded to the surface's O at 1.90 Å; counted from the monomer, though its vapour can be largely dimers; the search also met a lower product of a reaction, at -4.12 eV in r²SCAN+rVV10; its class is unchecked against measurements", "r²SCAN+rVV10": -3.58, "rev-vdW-DF2": -3.01, "RPBE-D3": -2.62, "HSE06-D3": -3.58, "ωB97M-V": -3.67}, {"member": "fluorinated monoclinic HfO₂(-111), with 18.3 F per nm²", "note": "0.8 per nm²; Ta bonded to the surface's F at 1.98 Å, with 3 Hf–F bonds of the slab opened; counted from a metastable form of the clean slab; counted from the monomer, though its vapour can be largely dimers; its class is unchecked against measurements", "r²SCAN+rVV10": -1.56, "rev-vdW-DF2": -0.99, "RPBE-D3": -0.37, "HSE06-D3": -1.41, "ωB97M-V": -1.67}, {"member": "hydroxylated monoclinic HfO₂(-111), with 2.3 terminal OH and 2.3 bridging OH per nm²", "note": "0.8 per nm²; Ta bonded to the surface's O at 2.01 Å, hydrogen-bonded, with 1 Ta–F bond much stretched, with 1 Hf–O bond of the slab opened; counted from the monomer, though its vapour can be largely dimers; its class is unchecked against measurements; its own record has a doubt", "r²SCAN+rVV10": -3.66, "rev-vdW-DF2": -2.89, "RPBE-D3": -2.33, "HSE06-D3": -3.51, "ωB97M-V": -3.68}], "agreement": {"margin": 0.05, "all methods": {"on_each_member's_sign": {"agree": 3, "disagree": 0}, "on_each_pair's_order": {"agree": 2, "disagree": 1}}, "rev-vdW-DF2 against r²SCAN+rVV10": {"on_each_member's_sign": {"agree": 3, "disagree": 0}, "on_each_pair's_order": {"agree": 2, "disagree": 1}, "mean_difference": 0.637, "mean_absolute_difference_as_percent_of_the_mean_size": 21.7, "mean_absolute_difference_in_changes_between_members_as_percent_of_their_mean_size": 9.5}, "RPBE-D3 against r²SCAN+rVV10": {"on_each_member's_sign": {"agree": 3, "disagree": 0}, "on_each_pair's_order": {"agree": 2, "disagree": 1}, "mean_difference": 1.16, "mean_absolute_difference_as_percent_of_the_mean_size": 39.5, "mean_absolute_difference_in_changes_between_members_as_percent_of_their_mean_size": 17.6}, "HSE06-D3 against r²SCAN+rVV10": {"on_each_member's_sign": {"agree": 3, "disagree": 0}, "on_each_pair's_order": {"agree": 2, "disagree": 1}, "mean_difference": 0.1, "mean_absolute_difference_as_percent_of_the_mean_size": 3.4, "mean_absolute_difference_in_changes_between_members_as_percent_of_their_mean_size": 7.1}, "ωB97M-V against r²SCAN+rVV10": {"on_each_member's_sign": {"agree": 3, "disagree": 0}, "on_each_pair's_order": {"agree": 2, "disagree": 0, "too_close_to_tell": 1}, "mean_difference": -0.0733, "mean_absolute_difference_as_percent_of_the_mean_size": 2.5, "mean_absolute_difference_in_changes_between_members_as_percent_of_their_mean_size": 4.3}}}]}